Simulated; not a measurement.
{"material": "Fm-3m Pb(110) on C2/m GaTe(20-1)", "family": "metals on semiconductors and insulators", "design": {"substrate": "GaTe", "film": "Pb", "fit": 1}, "method": "One abrupt interface between two stoichiometric slabs in vacuum, at 0 K, with the film strained to the substrate. Indices are on the axes of each space group's standard setting. Each crystal was relaxed beforehand in r²SCAN+rVV10 in VASP. The learned potential PET-MAD ranked its faces and endings, and with D3 chose the arrangement, and but for magnetic metals and some other magnets set the film's thinning and inner displacements and each slab's far face, which DFT holds as they are. r²SCAN+rVV10 in our DFT code (PAW, 480 eV, dipole correction) relaxed up to 6 Å on each side of the interface, and the same atoms of each slab alone, for up to three pairs of endings. The values are those of the pair with the highest work of separation less the cost of its two cuts, which is the potential's less what the bare slabs gain in DFT. Band edges are those of the unstrained bulk crystals in HSE06, plus any spin–orbit shift from r²SCAN in VASP, lined up by the atoms' potentials in each slab's middle, and followed to the interface along any field there.", "check_against_measurements": {"summary": "The barriers were compared with published measurements on 249 pairs, whatever face was measured and with a pair's two barriers related by its measured gap, and were 0.45 eV off for electrons and 0.53 for holes (root mean square), with the largest misses on wide gaps. Their differences between two substrates under one metal beat predicting none, though for electrons only narrowly without the gaps of over 5 eV, but those between two metals on one substrate didn't: they were 0.44 eV off against 0.38, though 70% of those measured at 0.2 eV or more had the right sign. The works were compared with those of 62 pairs, mostly from liquid drops on ceramics or glass and then raised by 28% (the median by which the solid metals' calculated surface energies exceed their liquids' measured surface tensions), and were 0.76 J/m² too high on average, most of all on nitrides, SiC and diamond, and their differences were worse than predicting none (1.04 against 0.54 J/m²). The dipole is unchecked. Where two metals' barriers were calculated to differ by 0.65 eV or more, the measured difference was typically a third of that, so a ranking of metals is the calculation's, and may not hold in real contacts. The 25 electron barriers that were calculated at 0.6 eV or less, with 1.5 eV or more for holes, were 0.5 eV too low on average. About a fifth of the library was added after this comparison: most of its magnets, ordered alloys and semimetals, every crystal of over 24 atoms, and those with Pr, Nd or a noble gas. Eleven electron barriers with those metals, seven of them Cr's, were then 0.77 eV off, or 0.43 without Cr on BN, which was 2.2 eV too low. Three more were stopped unfinished.", "properties": {"electron barrier": {"bar": "missed, with an error in a change of substrate of 0.63 eV, against a bar of 0.40 and 1.31 for predicting no change", "least_change_taken_as_resolved": "0.65 eV"}, "hole barrier": {"bar": "missed, with an error in a change of substrate of 0.80 eV, against a bar of 0.40 and 1.71 for predicting no change", "least_change_taken_as_resolved": "0.8 eV"}}, "failed": {"a barrier's change between two metals on one substrate": "an error of 0.44 eV, against a bar of 0.40 and 0.38 for predicting no change", "work of separation": "an error in a change of 1.04 J/m², against a bar of 0.45 and 0.54 for predicting no change"}}, "known_limit": "Against measurements of liquid metals on crystals with a gap, this method's works of separation did worse than predicting no change. They are those of ideal, clean faces, and can be many times the measured ones, above all on diamond, SiC and nitrides. Our DFT code often warns that a k-mesh, which is shifted off Γ, lacks the crystal's symmetry. For 107 bulk crystals with that warning, the HSE06 gaps were within 0.1 eV of VASP's. Its effect on the slabs is untested.", "warnings": ["Nothing tests how far the two crystals would react in time, or whether this interface could be grown. Other faces, endings or oxygen contents can give very different values."], "substrate": {"formula": "GaTe", "space_group": "C2/m", "lattice_lengths_A": [17.613, 4.071, 10.493], "face": "(20-1)", "cells_in_the_ending": 1, "outer_planes_before_relaxing": "Te, Te₂ at 0.8 Å, Ga₂ at 1.5 Å, Ga at 2.4 Å", "on_the_relaxed_bare_face": "each element's outermost atom lies at a depth of 0.0 Å for Te and 1.3 Å for Ga", "hse06_gap_eV": 1.65, "r2scan_rvv10_gap_without_spin_orbit_coupling_eV": 1.33, "spin_orbit_coupling_included": true, "bare_ionisation_energy_eV": 5.04, "bare_electron_affinity_eV": 3.39}, "film": {"formula": "Pb", "space_group": "Fm-3m", "lattice_lengths_A": [4.963, 4.963, 4.963], "face": "(110)", "cells_in_the_ending": 1, "outer_planes_before_relaxing": "Pb, Pb at 1.8 Å", "note": "The lattice lengths are the unstrained crystal's, and the bare levels the strained film's.", "bare_work_function_eV": 3.87}, "fit": "8 cells of Pb(110) on 3 of GaTe(20-1), with [3-3-2] along [1-12], in 144.6 Å² and 164 atoms; the film is strained by +3.3% and +0.5% in the plane and −2.0% along its normal", "values": {"electron_barrier_eV": 0.56, "hole_barrier_eV": 1.09, "work_of_separation_J_per_m2": 0.28, "shortest_distance_across_A": 3.43, "interface_dipole_eV": -0.08}, "standard_errors": {}, "definitions": {"electron_barrier_eV": "The substrate's conduction edge less the Fermi level.", "hole_barrier_eV": "The Fermi level less the substrate's valence edge.", "work_of_separation_J_per_m2": "The energy to part the interface into two relaxed slabs, with the film still strained.", "shortest_distance_across_A": "The shortest distance between an atom of the substrate and one of the film.", "interface_dipole_eV": "How far joining raises the film's levels against the substrate's, from where a common vacuum level puts them."}, "search": ["the learned potential PET-MAD, with D3's dispersion, relaxed 32 placings, and has a work of separation of 0.27 J/m² for this one", "GaTe ends, before relaxing and in one cell of its face, in Te, Te₂ at 0.8 Å, Ga₂ at 1.5 Å, Ga at 2.4 Å"], "other_endings": [], "bonding": "shortest distance across 3.43 Å (Pb–Te, the film's atom first); contacts within 1.17 times their covalent radii and 0.7 Å of both atoms' shortest: none", "structure": {"cell_A": [[-2.036, 11.842, 0.0], [-12.214, 0.0, 0.0], [0.0, 0.0, 48.0]], "symbols": "Te Te Te Ga Ga Ga Ga Ga Ga Te Te Te Te Te Te Ga Ga Ga Ga Ga Ga Te Te Te Te Te Te Ga Ga Ga Ga Ga Ga Te Te Te Te Te Te Ga Ga Ga Ga Ga Ga Te Te Te Te Te Te Ga Ga Ga Ga Ga Ga Te Te Te Te Te Te Ga Ga Ga Ga Ga Ga Te Te Te Te Te Te Ga Ga Ga Ga Ga Ga Te Te Te Te Te Te Ga Ga Ga Ga Ga Ga Te Te Te Te Te Te Ga Ga Ga Ga Ga Ga Te Te Te Pb Pb Pb Pb Pb Pb Pb Pb Pb Pb Pb Pb Pb Pb Pb Pb Pb Pb Pb Pb Pb Pb Pb Pb Pb Pb Pb Pb Pb Pb Pb Pb Pb Pb Pb Pb Pb Pb Pb Pb Pb Pb Pb Pb Pb Pb Pb Pb Pb Pb Pb Pb Pb Pb Pb Pb", "substrate_atoms": 108, "positions_from_the_learned_potential_A": [[-4.07, 9.13, 7.4], [-4.08, 0.96, 8.12], [-6.11, 5.48, 8.23], [-6.11, 10.21, 8.75], [-4.08, 7.02, 9.01], [-6.11, 1.57, 9.75], [-6.11, 3.9, 10.42], [-6.11, 10.29, 11.17], [-4.07, 7.12, 11.43], [-4.07, 11.84, 11.93], [-4.07, 4.53, 12.05], [-6.11, 8.2, 12.78], [-4.07, 1.85, 14.94], [-6.11, 5.51, 15.67], [-4.07, 10.05, 15.79], [-6.11, 2.92, 16.28], [-6.11, 11.6, 16.56], [-4.07, 6.13, 17.3], [-4.07, 8.47, 17.96], [-6.11, 2.99, 18.7], [-6.11, 11.67, 18.98], [-4.07, 4.54, 19.47], [-6.11, 9.08, 19.59], [-6.11, 0.9, 20.33], [-6.11, 6.39, 22.48], [-4.07, 10.06, 23.21], [-4.08, 2.73, 23.26], [-4.07, 7.47, 23.82], [-6.11, 4.27, 24.05], [-6.11, 10.68, 24.83], [-4.07, 1.17, 25.47], [-4.05, 7.57, 26.24], [-6.12, 4.36, 26.47], [-6.09, 9.12, 27.05], [-6.09, 1.78, 27.14], [-4.06, 5.42, 27.79], [-12.21, 9.13, 7.4], [-12.22, 0.96, 8.12], [-2.04, 5.48, 8.23], [-2.04, 10.21, 8.75], [-12.22, 7.02, 9.01], [-2.04, 1.57, 9.75], [-2.04, 3.9, 10.42], [-2.03, 10.29, 11.17], [-12.21, 7.12, 11.43], [-12.21, 11.84, 11.93], [-12.21, 4.53, 12.05], [-2.04, 8.2, 12.78], [-12.21, 1.85, 14.94], [-2.04, 5.51, 15.67], [-12.21, 10.05, 15.79], [-2.04, 2.92, 16.28], [-2.04, 11.6, 16.56], [-12.21, 6.13, 17.3], [-12.21, 8.47, 17.96], [-2.04, 2.99, 18.7], [-2.04, 11.67, 18.98], [-12.21, 4.54, 19.47], [-2.04, 9.08, 19.59], [-2.04, 0.9, 20.33], [-2.04, 6.39, 22.48], [-12.21, 10.06, 23.21], [-12.2, 2.72, 23.3], [-12.21, 7.47, 23.84], [-2.03, 4.26, 24.03], [-2.03, 10.67, 24.85], [-12.2, 1.17, 25.51], [-12.21, 7.59, 26.26], [-2.03, 4.33, 26.44], [-2.04, 9.12, 27.08], [-2.05, 1.75, 27.14], [-12.23, 5.43, 27.82], [-8.14, 9.13, 7.4], [-8.15, 0.96, 8.12], [-10.18, 5.48, 8.23], [-10.18, 10.21, 8.75], [-8.15, 7.02, 9.01], [-10.18, 1.57, 9.75], [-10.18, 3.9, 10.42], [-10.18, 10.29, 11.17], [-8.14, 7.12, 11.43], [-8.14, 11.84, 11.93], [-8.14, 4.53, 12.05], [-10.18, 8.2, 12.78], [-8.14, 1.85, 14.94], [-10.18, 5.51, 15.67], [-8.14, 10.05, 15.79], [-10.18, 2.92, 16.28], [-10.18, 11.6, 16.56], [-8.14, 6.13, 17.3], [-8.14, 8.47, 17.96], [-10.18, 2.99, 18.7], [-10.18, 11.67, 18.98], [-8.14, 4.54, 19.47], [-10.18, 9.08, 19.59], [-10.18, 0.9, 20.33], [-10.18, 6.39, 22.48], [-8.14, 10.06, 23.21], [-8.15, 2.72, 23.31], [-8.15, 7.47, 23.83], [-10.17, 4.28, 24.08], [-10.18, 10.67, 24.86], [-8.15, 1.17, 25.52], [-8.15, 7.6, 26.25], [-10.17, 4.36, 26.5], [-10.18, 9.13, 27.1], [-10.18, 1.77, 27.19], [-8.12, 5.47, 27.84], [-10.75, 6.63, 40.6], [-11.77, 3.68, 39.18], [-10.75, 6.64, 37.35], [-11.77, 3.68, 35.65], [-10.81, 6.62, 33.92], [-11.76, 3.72, 32.08], [-10.74, 6.8, 30.66], [-4.64, 6.63, 40.6], [-5.67, 3.68, 39.18], [-4.64, 6.64, 37.35], [-5.67, 3.68, 35.65], [-4.62, 6.61, 33.97], [-5.67, 3.74, 32.03], [-4.83, 6.96, 30.77], [-8.71, 3.67, 40.6], [-9.74, 0.72, 39.18], [-8.72, 3.68, 37.35], [-9.74, 0.72, 35.65], [-8.7, 3.68, 33.91], [-9.77, 0.64, 32.14], [-8.74, 3.46, 30.66], [-2.61, 3.67, 40.6], [-3.63, 0.72, 39.18], [-2.61, 3.68, 37.35], [-3.63, 0.72, 35.65], [-2.6, 3.71, 33.91], [-3.64, 0.72, 32.08], [-2.57, 3.52, 30.68], [-6.68, 0.71, 40.6], [-9.74, 9.6, 39.18], [-6.68, 0.72, 37.35], [-9.74, 9.61, 35.65], [-6.65, 0.77, 33.89], [-9.73, 9.65, 32.17], [-6.72, 0.73, 30.6], [-0.57, 0.71, 40.6], [-3.63, 9.6, 39.18], [-0.57, 0.72, 37.35], [-3.63, 9.61, 35.65], [-0.57, 0.77, 33.87], [-3.56, 9.74, 32.07], [-0.52, 0.73, 30.55], [-6.68, 9.59, 40.6], [-7.7, 6.64, 39.18], [-6.68, 9.6, 37.35], [-7.7, 6.65, 35.65], [-6.64, 9.54, 33.88], [-7.78, 6.6, 32.16], [-6.77, 9.72, 30.6], [-12.79, 9.59, 40.6], [-1.6, 6.64, 39.18], [-12.79, 9.6, 37.35], [-1.59, 6.65, 35.65], [-12.82, 9.54, 33.87], [-1.65, 6.64, 32.0], [-12.72, 9.59, 30.55]], "relaxed_positions_A": [[-4.07, 9.13, 7.4], [-4.08, 0.96, 8.12], [-6.11, 5.48, 8.23], [-6.11, 10.21, 8.75], [-4.08, 7.02, 9.01], [-6.11, 1.57, 9.75], [-6.11, 3.9, 10.42], [-6.11, 10.29, 11.17], [-4.07, 7.12, 11.43], [-4.07, 11.84, 11.93], [-4.07, 4.53, 12.05], [-6.11, 8.2, 12.78], [-4.07, 1.85, 14.94], [-6.11, 5.51, 15.67], [-4.07, 10.05, 15.79], [-6.11, 2.92, 16.28], [-6.11, 11.6, 16.56], [-4.07, 6.13, 17.3], [-4.07, 8.47, 17.96], [-6.11, 2.99, 18.7], [-6.11, 11.67, 18.98], [-4.07, 4.54, 19.47], [-6.11, 9.08, 19.59], [-6.11, 0.9, 20.33], [-6.11, 6.39, 22.48], [-4.07, 10.06, 23.21], [-4.08, 2.72, 23.27], [-4.07, 7.47, 23.82], [-6.11, 4.27, 24.06], [-6.11, 10.66, 24.83], [-4.07, 1.16, 25.46], [-4.06, 7.55, 26.23], [-6.13, 4.35, 26.47], [-6.09, 9.1, 27.03], [-6.1, 1.76, 27.12], [-4.06, 5.39, 27.78], [-12.21, 9.13, 7.4], [-12.22, 0.96, 8.12], [-2.04, 5.48, 8.23], [-2.04, 10.21, 8.75], [-12.22, 7.02, 9.01], [-2.04, 1.57, 9.75], [-2.04, 3.9, 10.42], [-2.03, 10.29, 11.17], [-12.21, 7.12, 11.43], [-12.21, 11.84, 11.93], [-12.21, 4.53, 12.05], [-2.04, 8.2, 12.78], [-12.21, 1.85, 14.94], [-2.04, 5.51, 15.67], [-12.21, 10.05, 15.79], [-2.04, 2.92, 16.28], [-2.04, 11.6, 16.56], [-12.21, 6.13, 17.3], [-12.21, 8.47, 17.96], [-2.04, 2.99, 18.7], [-2.04, 11.67, 18.98], [-12.21, 4.54, 19.47], [-2.04, 9.08, 19.59], [-2.04, 0.9, 20.33], [-2.04, 6.39, 22.48], [-12.21, 10.06, 23.21], [-12.19, 2.72, 23.31], [-12.21, 7.47, 23.83], [-2.04, 4.25, 24.03], [-2.03, 10.66, 24.85], [-12.2, 1.16, 25.51], [-12.21, 7.54, 26.26], [-2.02, 4.31, 26.44], [-2.04, 9.09, 27.06], [-2.05, 1.74, 27.12], [-12.25, 5.4, 27.84], [-8.14, 9.13, 7.4], [-8.15, 0.96, 8.12], [-10.18, 5.48, 8.23], [-10.18, 10.21, 8.75], [-8.15, 7.02, 9.01], [-10.18, 1.57, 9.75], [-10.18, 3.9, 10.42], [-10.18, 10.29, 11.17], [-8.14, 7.12, 11.43], [-8.14, 11.84, 11.93], [-8.14, 4.53, 12.05], [-10.18, 8.2, 12.78], [-8.14, 1.85, 14.94], [-10.18, 5.51, 15.67], [-8.14, 10.05, 15.79], [-10.18, 2.92, 16.28], [-10.18, 11.6, 16.56], [-8.14, 6.13, 17.3], [-8.14, 8.47, 17.96], [-10.18, 2.99, 18.7], [-10.18, 11.67, 18.98], [-8.14, 4.54, 19.47], [-10.18, 9.08, 19.59], [-10.18, 0.9, 20.33], [-10.18, 6.39, 22.48], [-8.14, 10.06, 23.21], [-8.16, 2.72, 23.33], [-8.14, 7.47, 23.82], [-10.18, 4.29, 24.1], [-10.18, 10.65, 24.86], [-8.16, 1.15, 25.52], [-8.15, 7.57, 26.24], [-10.17, 4.35, 26.53], [-10.18, 9.1, 27.07], [-10.18, 1.76, 27.18], [-8.12, 5.46, 27.85], [-10.75, 6.64, 40.51], [-11.77, 3.68, 39.08], [-10.75, 6.65, 37.26], [-11.77, 3.69, 35.55], [-10.78, 6.62, 33.9], [-11.73, 3.73, 32.05], [-10.8, 6.79, 30.71], [-4.64, 6.64, 40.51], [-5.67, 3.68, 39.08], [-4.64, 6.65, 37.26], [-5.66, 3.69, 35.55], [-4.63, 6.63, 33.92], [-5.63, 3.76, 32.02], [-4.83, 6.92, 30.76], [-8.71, 3.68, 40.51], [-9.74, 0.72, 39.08], [-8.72, 3.68, 37.26], [-9.74, 0.73, 35.55], [-8.71, 3.68, 33.89], [-9.78, 0.66, 32.06], [-8.68, 3.51, 30.72], [-2.61, 3.68, 40.51], [-3.63, 0.72, 39.08], [-2.61, 3.68, 37.26], [-3.63, 0.73, 35.55], [-2.61, 3.71, 33.87], [-3.66, 0.73, 32.03], [-2.51, 3.56, 30.68], [-6.68, 0.72, 40.51], [-9.74, 9.6, 39.08], [-6.68, 0.72, 37.26], [-9.74, 9.61, 35.55], [-6.68, 0.74, 33.86], [-9.71, 9.66, 32.08], [-6.72, 0.74, 30.65], [-0.57, 0.72, 40.51], [-3.63, 9.6, 39.08], [-0.57, 0.72, 37.26], [-3.63, 9.61, 35.55], [-0.58, 0.74, 33.84], [-3.58, 9.74, 32.01], [-0.56, 0.78, 30.61], [-6.68, 9.6, 40.51], [-7.7, 6.64, 39.08], [-6.68, 9.61, 37.26], [-7.7, 6.65, 35.55], [-6.66, 9.57, 33.86], [-7.79, 6.61, 32.1], [-6.73, 9.68, 30.65], [-12.79, 9.6, 40.51], [-1.6, 6.64, 39.08], [-12.79, 9.61, 37.26], [-1.59, 6.65, 35.55], [-12.8, 9.57, 33.84], [-1.66, 6.64, 32.02], [-12.74, 9.58, 30.61]], "largest_force_eV_per_A": 0.01}, "run_times": ["structure search with the learned potential PET-MAD and D3 (164 atoms): 171 s on 16 vCPUs (Intel Xeon).", "r²SCAN+rVV10 potentials and edges of a bulk crystal in our DFT code (12 atoms): 12 s on 16 vCPUs (Intel Xeon).", "HSE06 band edges of a bulk crystal in our DFT code (12 atoms): 23 s on 16 vCPUs (Intel Xeon).", "r²SCAN+rVV10 relaxation of a slab in our DFT code, 3 runs (56 to 164 atoms): 86 to 790 s each on 16 vCPUs (Intel Xeon).", "r²SCAN+rVV10 single point of a slab in our DFT code (164 atoms): 597 s on 60 vCPUs (Intel Xeon).", "r²SCAN+rVV10 single point of a slab in our DFT code, 2 runs (56 to 108 atoms): 74 to 245 s each on 16 vCPUs (Intel Xeon)."]}